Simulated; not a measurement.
{"material": "Pm-3n Nb₃Pt(111) on P-3m1 CaMg₂As₂(0001)", "family": "metals on semiconductors and insulators", "design": {"substrate": "CaMg2As2", "film": "Nb3Pt", "fit": 1}, "method": "One abrupt interface between two stoichiometric slabs in vacuum, at 0 K, with the film strained to the substrate. Each crystal was relaxed beforehand in r²SCAN+rVV10 in VASP. The learned potential PET-MAD ranked its faces and endings, and with D3 chose the arrangement, and but for a ferromagnet set the film's thinning and inner displacements and each slab's far face, which DFT holds as they are. r²SCAN+rVV10 in our DFT code (PAW, 480 eV, dipole correction) relaxed up to 6 Å on each side of the interface, and the same atoms of each slab alone, for up to three pairs of endings. The values are those of the pair with the highest work of separation less what its two cuts cost in the potential. Band edges are those of the unstrained bulk crystals in HSE06, plus any spin–orbit shift from r²SCAN in VASP, lined up by the atoms' potentials in each slab's middle, and followed to the interface along any field there.", "check_against_measurements": {"summary": "The barriers were compared with published measurements on 249 pairs, whatever face was measured and with a pair's two barriers related by its measured gap, and were 0.45 eV off for electrons and 0.53 for holes (root mean square), with the largest misses on wide gaps. Their differences between two substrates under one metal beat predicting none, though for electrons only narrowly without the gaps of over 5 eV, but those between two metals on one substrate didn't: they were 0.44 eV off against 0.38, though 70% of those measured at 0.2 eV or more had the right sign. The works were compared with those of 62 pairs, mostly from liquid drops on ceramics or glass and then raised by 28% (the median by which the solid metals' calculated surface energies exceed their liquids' measured surface tensions), and were 0.76 J/m² too high on average, most of all on nitrides, SiC and diamond, and their differences were worse than predicting none (1.04 against 0.54 J/m²). The dipole is unchecked. Where two metals' barriers were calculated to differ by 0.65 eV or more, the measured difference was typically a third of that, so a ranking of metals is the calculation's, and may not hold in real contacts. The 25 electron barriers that were calculated at 0.6 eV or less, with 1.5 eV or more for holes, were 0.5 eV too low on average. About a fifth of the library was added after this comparison: most of its magnets, ordered alloys and semimetals, every crystal of over 24 atoms, and those with Pr, Nd or a noble gas. Eleven electron barriers with those metals, seven of them Cr's, were then 0.77 eV off, or 0.43 without Cr on BN, which was 2.2 eV too low. Three more were stopped unfinished.", "properties": {"electron barrier": {"bar": "missed, with an error in a change of substrate of 0.63 eV, against a bar of 0.40 and 1.31 for predicting no change", "least_change_taken_as_resolved": "0.65 eV"}, "hole barrier": {"bar": "missed, with an error in a change of substrate of 0.80 eV, against a bar of 0.40 and 1.71 for predicting no change", "least_change_taken_as_resolved": "0.8 eV"}}, "failed": {"a barrier's change between two metals on one substrate": "an error of 0.44 eV, against a bar of 0.40 and 0.38 for predicting no change", "work of separation": "an error in a change of 1.04 J/m², against a bar of 0.45 and 0.54 for predicting no change"}}, "known_limit": "Against measurements of liquid metals on crystals with a gap, this method's works of separation did worse than predicting no change. They are those of ideal, clean faces, and can be many times the measured ones, above all on diamond, SiC and nitrides. Where a line on other endings gives only their values, their warnings weren't printed. Such an ending may have a field, charge in its bands, next to no gap or rearranged atoms, as about half of those in a test of junctions did.", "warnings": ["Nothing tests whether the two crystals would react, or whether this interface could be grown. Other faces, endings or oxygen contents can give very different values."], "substrate": {"formula": "CaMg2As2", "space_group": "P-3m1", "lattice_lengths_A": [4.335, 4.335, 7.099], "face": "(0001)", "cells_in_the_ending": 1, "outer_planes_before_relaxing": "Mg, As at 0.8 Å, Ca at 2.6 Å", "hse06_gap_eV": 1.84, "spin_orbit_coupling_included": true, "bare_ionisation_energy_eV": 3.96, "bare_electron_affinity_eV": 2.11}, "film": {"formula": "Nb3Pt", "space_group": "Pm-3n", "lattice_lengths_A": [5.159, 5.159, 5.159], "face": "(111)", "cells_in_the_ending": 1, "outer_planes_before_relaxing": "Pt, Nb₃ at 0.7 Å, Pt at 1.5 Å, Nb₃ at 2.2 Å", "bare_work_function_eV": 4.03}, "fit": "1 cell of Nb₃Pt(111) on 3 of CaMg₂As₂(0001), with [1-10] along [1-100], in 48.8 Å² and 77 atoms; the film is strained by +2.9% and +2.9% in the plane and −3.5% along its normal", "values": {"electron_barrier_eV": 1.0, "hole_barrier_eV": 0.84, "work_of_separation_J_per_m2": 2.49, "shortest_distance_across_A": 2.7, "interface_dipole_eV": 0.91}, "standard_errors": {}, "definitions": {"electron_barrier_eV": "The substrate's conduction edge less the Fermi level.", "hole_barrier_eV": "The Fermi level less the substrate's valence edge.", "work_of_separation_J_per_m2": "The energy to part the interface into two relaxed slabs, with the film still strained.", "shortest_distance_across_A": "The shortest distance between an atom of the substrate and one of the film.", "interface_dipole_eV": "How far joining raises the film's levels against the substrate's, from where a common vacuum level puts them."}, "search": ["the learned potential PET-MAD, with D3's dispersion, relaxed 32 placings of 2 pairs of endings, and has a work of separation of 2.72 J/m² for this one", "CaMg₂As₂ ends, before relaxing and in one cell of its face, in Mg, As at 0.8 Å, Ca at 2.6 Å", "Nb₃Pt ends, before relaxing and in one cell of its face, in Pt, Nb₃ at 0.7 Å, Pt at 1.5 Å, Nb₃ at 2.2 Å"], "other_endings": ["in the same DFT with Nb₃Pt ending in Nb₃, Pt at 0.7 Å, Nb₃ at 1.5 Å, Pt at 2.2 Å, which ranks 0.10 J/m² behind: electron barrier 0.86 eV, hole barrier 0.98 eV, dipole +0.96 eV and work of separation 2.41 J/m²"], "bonding": "shortest distance across 2.70 Å (Nb–As, the film's atom first); contacts within 1.17 times their covalent radii and 0.7 Å of both atoms' shortest: Nb–As 6.1 per nm² at 2.70 Å, Pt–Mg 6.1 per nm² at 2.79 Å, Nb–Mg 24.6 per nm² at 2.85–3.38 Å", "structure": {"cell_A": [[0.0, 7.509, 0.0], [-6.503, -3.755, 0.0], [0.0, 0.0, 44.8]], "symbols": "Mg As Ca As Mg Mg As Ca As Mg Mg As Ca As Mg Mg As Ca As Mg Mg As Ca As Mg Mg As Ca As Mg Mg As Ca As Mg Mg As Ca As Mg Mg As Ca As Mg Nb Nb Nb Pt Nb Nb Nb Pt Nb Nb Nb Pt Nb Nb Nb Pt Nb Nb Nb Pt Nb Nb Nb Pt Nb Nb Nb Pt Nb Nb Nb Pt", "substrate_atoms": 45, "positions_from_the_learned_potential_A": [[-2.17, 1.26, 7.03], [-4.34, 2.51, 7.65], [-4.33, 0.0, 9.48], [-2.17, 1.25, 11.23], [-4.34, 2.5, 12.05], [-2.17, 1.25, 13.95], [-4.34, 2.5, 14.77], [-4.34, -0.0, 16.55], [-2.17, 1.25, 18.33], [-4.34, 2.5, 19.15], [-2.17, 1.25, 21.05], [-4.34, 2.51, 21.88], [-4.34, -0.0, 23.62], [-2.26, 1.15, 25.37], [-4.17, 2.76, 26.34], [-4.34, -2.5, 7.03], [-0.0, 2.51, 7.65], [-6.5, -3.75, 9.48], [-4.34, 5.01, 11.23], [0.0, 2.5, 12.05], [-4.34, -2.5, 13.95], [0.0, 2.5, 14.77], [0.0, 0.0, 16.55], [-4.34, -2.5, 18.33], [0.0, 2.5, 19.15], [-4.34, -2.5, 21.05], [-0.0, 2.5, 21.88], [-0.0, 7.51, 23.66], [-4.38, -2.38, 25.37], [-0.31, 2.5, 26.34], [-0.0, 5.01, 7.03], [-2.17, -1.25, 7.65], [-2.16, 3.76, 9.48], [-6.5, 1.25, 11.23], [-2.17, 6.26, 12.05], [0.0, 5.01, 13.95], [-2.17, 6.26, 14.77], [-2.17, 3.75, 16.55], [0.0, 5.01, 18.33], [-2.17, 6.26, 19.15], [0.0, 5.01, 21.05], [-2.16, 6.26, 21.88], [-2.17, 3.75, 23.58], [-6.37, 1.23, 25.37], [-2.02, 5.99, 26.33], [-1.43, 6.33, 37.77], [-4.76, 3.1, 37.77], [-0.29, 1.81, 37.76], [-2.17, 3.75, 37.24], [-2.66, 0.83, 36.62], [-5.9, 1.02, 36.61], [-4.44, -1.87, 36.61], [-6.49, 3.75, 35.66], [-3.79, 2.76, 35.15], [-0.5, 2.83, 35.15], [-2.2, 5.65, 35.15], [-4.33, -0.01, 34.43], [-4.85, -2.8, 33.67], [-1.65, 0.94, 33.68], [-6.49, 1.84, 33.67], [-2.16, 3.75, 32.98], [-5.95, -0.95, 32.27], [-2.71, -0.94, 32.27], [-4.34, 1.87, 32.27], [-6.5, 3.75, 31.54], [-0.55, 4.72, 30.83], [-3.82, 4.66, 30.83], [-2.13, 1.85, 30.83], [-4.34, -0.01, 30.13], [-1.67, -0.95, 29.39], [-4.85, 2.77, 29.39], [-6.47, -1.85, 29.39], [-2.16, 3.75, 28.69], [-2.71, 0.99, 28.02], [-6.02, 0.91, 28.01], [-4.29, -1.92, 28.01], [-6.5, 3.75, 27.53]], "relaxed_positions_A": [[-2.17, 1.26, 7.03], [-4.34, 2.51, 7.65], [-4.33, 0.0, 9.48], [-2.17, 1.25, 11.23], [-4.34, 2.5, 12.05], [-2.17, 1.25, 13.95], [-4.34, 2.5, 14.77], [-4.34, 0.0, 16.55], [-2.17, 1.25, 18.33], [-4.34, 2.5, 19.15], [-2.17, 1.25, 21.05], [-4.34, 2.51, 21.87], [-4.34, -0.0, 23.63], [-2.27, 1.14, 25.41], [-4.18, 2.78, 26.37], [-4.34, -2.5, 7.03], [-0.0, 2.51, 7.65], [-6.5, -3.75, 9.48], [-4.34, 5.01, 11.23], [0.0, 2.5, 12.05], [-4.34, -2.5, 13.95], [0.0, 2.5, 14.77], [0.0, 0.0, 16.55], [-4.34, -2.5, 18.33], [0.0, 2.5, 19.15], [-4.34, -2.5, 21.05], [-0.0, 2.5, 21.87], [0.0, 7.51, 23.68], [-4.38, -2.37, 25.41], [-0.32, 2.49, 26.38], [-0.0, 5.01, 7.03], [-2.17, -1.25, 7.65], [-2.16, 3.76, 9.48], [-6.5, 1.25, 11.23], [-2.17, 6.26, 12.05], [0.0, 5.01, 13.95], [-2.17, 6.26, 14.77], [-2.17, 3.75, 16.55], [0.0, 5.01, 18.33], [-2.17, 6.26, 19.15], [0.0, 5.01, 21.05], [-2.16, 6.25, 21.87], [-2.17, 3.75, 23.6], [-6.36, 1.21, 25.41], [-2.0, 5.98, 26.37], [-1.44, 6.34, 37.87], [-4.76, 3.1, 37.87], [-0.3, 1.82, 37.87], [-2.17, 3.75, 37.34], [-2.66, 0.83, 36.72], [-5.9, 1.03, 36.71], [-4.44, -1.87, 36.72], [-6.5, 3.75, 35.76], [-3.79, 2.77, 35.26], [-0.5, 2.84, 35.26], [-2.2, 5.65, 35.26], [-4.33, -0.0, 34.54], [-4.86, -2.8, 33.78], [-1.65, 0.95, 33.78], [-6.49, 1.85, 33.77], [-2.17, 3.75, 33.09], [-5.98, -0.95, 32.34], [-2.69, -0.95, 32.34], [-4.33, 1.89, 32.34], [-6.5, 3.75, 31.61], [-0.51, 4.73, 30.89], [-3.83, 4.7, 30.9], [-2.15, 1.84, 30.9], [-4.33, -0.0, 30.26], [-1.67, -0.97, 29.44], [-4.83, 2.79, 29.44], [-6.5, -1.83, 29.44], [-2.16, 3.75, 28.83], [-2.8, 0.93, 28.05], [-5.9, 0.85, 28.05], [-4.29, -1.79, 28.05], [-6.5, 3.75, 27.57]], "largest_force_eV_per_A": 0.067}, "run_times": ["structure search with the learned potential PET-MAD and D3 (77 atoms): 121 s on 16 vCPUs (AMD EPYC).", "r²SCAN+rVV10 potentials and edges of a bulk crystal in our DFT code (5 atoms): 8 s on 16 vCPUs (AMD EPYC).", "HSE06 band edges of a bulk crystal in our DFT code (5 atoms): 8 s on 16 vCPUs (AMD EPYC).", "r²SCAN+rVV10 relaxation of a slab in our DFT code, 5 runs (32 to 77 atoms): 52 to 789 s each on 16 vCPUs (AMD EPYC, Intel Xeon).", "r²SCAN+rVV10 single point of a slab in our DFT code, 5 runs (32 to 77 atoms): 50 to 280 s each on 16 vCPUs (AMD EPYC, Intel Xeon)."]}